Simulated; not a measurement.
{"formula": "SrPdIn2Ge", "space_group": "I4mm", "property": "plasma frequency and Fermi velocity", "method": {"name": "r²SCAN", "program": "The DFT code and BoltzTraP2 26.3.1", "known_error": "In our tests on 28 metals, its plasma frequencies missed the measured ones by 13% in the median and were mostly too high, most of all in the magnets Fe and FeSn, at 1.7 and 2.6 times the measured."}, "notes": ["BoltzTraP2 interpolated the bands from 161 irreducible k-points. The sums over the Fermi surface are at 300 K, without spin–orbit coupling. The plasma frequency is Drude's, unscreened. All electrons are taken to have one mean free path λ, which isn't calculated. Correlations that make electrons heavier are left out."], "values": {"plasma_frequency_eV": 5.08, "rms_fermi_velocity_1e5_m_per_s": 8.27, "resistivity_times_mean_free_path_1e-16_ohm_m2": 16.0, "lowest_plasma_frequency_eV": 4.92, "highest_plasma_frequency_eV": 5.16, "resistivity_times_mean_free_path_along_best_axis_1e-16_ohm_m2": 15.9, "resistivity_times_mean_free_path_along_worst_axis_1e-16_ohm_m2": 16.3}, "structure": {"cell": {"a": 4.473, "c": 11.796}, "sites": [["Sr", "2a", 0, 0, 0], ["Pd", "2a", 0, 0, 0.3805], ["In", "4b", 0, 0.5, 0.2502], ["Ge", "2a", 0, 0, 0.5908]], "relaxed_in": "r²SCAN", "starting_structure": "a guess, made by putting other elements into another crystal's structure, and relaxing or resizing it with learned potentials"}, "ground_state": {"method": "r²SCAN", "program": "dft", "energy_above_hull_meV_per_atom": 0, "magnetic_order": "none"}, "notes_on_the_results": {"notes": ["The plasma frequency is 5.16 eV in the ab plane and 4.92 along c, with a root mean square of 5.08. On their own k-mesh, these sums have 0.34 states per eV and atom at the Fermi level.", "The resistivity times λ is 15.9 × 10⁻¹⁶ Ω m² in the ab plane and 16.3 along c, with a harmonic mean of 16.0."]}, "run_times": {"this_property": ["r²SCAN single point with band energies, 3 runs (5 atoms, 400 k-points): from 16 s (bands at 87 k-points) to 38 s (bands at 320 k-points) on 4 vCPUs (AMD EPYC), summing to 75 s.", "BoltzTraP2, band interpolation and Boltzmann transport, 2 runs (5 atoms, 3 bands): 9 s (161 irreducible k-points) and 10 s (87 irreducible k-points) on 4 vCPUs (Intel Xeon).", "Together these used 6.3 vCPU-minutes."]}}